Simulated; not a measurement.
{"material": "Cmcm InBr(010) on Fm-3m PbS(100)", "family": "junctions of semiconductors and insulators", "design": {"substrate": "PbS", "film": "InBr", "fit": 1}, "method": "One abrupt interface between two stoichiometric slabs in vacuum, at 0 K, with the film strained to the substrate. Indices are on the axes of each space group's standard setting. Each crystal was relaxed beforehand in r²SCAN+rVV10 in VASP. The learned potential PET-MAD ranked its faces and endings, and with D3 chose the arrangement, and but for magnetic metals and some other magnets set the film's thinning and inner displacements and each slab's far face, which DFT holds as they are. r²SCAN+rVV10 in our DFT code (PAW, 480 eV, dipole correction) relaxed up to 6 Å on each side of the interface, and the same atoms of each slab alone, for up to three pairs of endings. The values are those of the pair with the highest work of separation less the cost of its two cuts, which is the potential's less what the bare slabs gain in DFT. Band edges are those of the unstrained bulk crystals in HSE06, plus any spin–orbit shift, lined up by the atoms' potentials in each slab's middle, and followed to the interface along any field there. The spin–orbit shifts of PbS are HSE06's own, on that build. They're how far the whole zone's edges move, against the mean potential, when the coupling is turned on. The spin–orbit shifts of InBr are from r²SCAN in VASP.", "check_against_measurements": {"summary": "The valence offsets were compared with published measurements on 103 pairs, whatever face was measured, and the conduction offsets on 40, many of them derived from measured gaps. They were 0.91 and 0.93 eV off (root mean square). Half of the valence offsets were within 0.38 eV, but 19 missed by over 1 eV, and the worst by 3.9 eV. Sorted afterwards, those with a face that is said to be made neutral by a partly filled plane, or with a warning of a field, did no better than predicting no change, and those with a gap of over 6 eV were about 1.2 eV off. The work and the dipole are unchecked. About a fifth of the library was added after this comparison: most of its magnets, ordered alloys and semimetals, every crystal of over 24 atoms, and those with Pr, Nd or a noble gas.", "properties": {"valence offset": {"bar": "missed, with a mean error in a change of 0.92 eV, against a bar of 0.35 and 1.76 for predicting no change", "least_change_taken_as_resolved": "0.95 eV"}, "conduction offset": {"bar": "missed, with a mean error in a change of 0.70 eV, against a bar of 0.35 and 1.42 for predicting no change", "least_change_taken_as_resolved": "0.95 eV"}}}, "known_limit": "Our DFT code often warns that a k-mesh, which is shifted off Γ, lacks the crystal's symmetry. For 107 bulk crystals with that warning, the HSE06 gaps were within 0.1 eV of VASP's. Its effect on the slabs is untested.", "warnings": ["Nothing tests how far the two crystals would react in time, or whether this interface could be grown. Other faces, endings or oxygen contents can give very different values."], "caution": "Some of these results are doubtful; see the notes after them.", "substrate": {"formula": "PbS", "space_group": "Fm-3m", "lattice_lengths_A": [5.944, 5.944, 5.944], "face": "(100)", "cells_in_the_ending": 1, "outer_planes_before_relaxing": "PbS, PbS at 3.0 Å", "on_the_relaxed_bare_face": "each element's outermost atom lies at a depth of 0.0 Å for Pb and 0.0 Å for S", "hse06_gap_eV": 0.3, "r2scan_rvv10_gap_without_spin_orbit_coupling_eV": 0.59, "spin_orbit_coupling_included": true, "bare_ionisation_energy_eV": 4.41, "bare_electron_affinity_eV": 4.1}, "film": {"formula": "InBr", "space_group": "Cmcm", "lattice_lengths_A": [4.499, 12.216, 4.54], "face": "(010)", "cells_in_the_ending": 1, "outer_planes_before_relaxing": "In, Br at 0.6 Å, Br at 3.0 Å", "on_the_relaxed_bare_face": "each element's outermost atom lies at a depth of 0.0 Å for In and 0.5 Å for Br", "note": "The lattice lengths are the unstrained crystal's, and the bare levels the strained film's.", "hse06_gap_eV": 1.23, "r2scan_rvv10_gap_without_spin_orbit_coupling_eV": 1.1, "spin_orbit_coupling_included": true, "bare_ionisation_energy_eV": 4.54, "bare_electron_affinity_eV": 3.31}, "fit": "4 cells of InBr(010) on 5 of PbS(100), with [001] along [01-3], in 88.3 Å² and 144 atoms; the film is strained by +4.5% and +3.5% in the plane and −2.9% along its normal", "values": {"valence_offset_eV": 0.01, "conduction_offset_eV": 0.94, "work_of_separation_J_per_m2": 0.36, "shortest_distance_across_A": 3.25, "interface_dipole_eV": 0.15, "alignment": "between types I and II, as the two valence edges are nearly level"}, "standard_errors": {}, "definitions": {"valence_offset_eV": "The film's valence edge less the substrate's.", "conduction_offset_eV": "The film's conduction edge less the substrate's.", "work_of_separation_J_per_m2": "The energy to part the interface into two relaxed slabs, with the film still strained.", "shortest_distance_across_A": "The shortest distance between an atom of the substrate and one of the film.", "interface_dipole_eV": "How far joining raises the film's levels against the substrate's, from where a common vacuum level puts them."}, "search": ["the learned potential PET-MAD, with D3's dispersion, relaxed 32 placings, and has a work of separation of 0.30 J/m² for this one", "PbS ends, before relaxing and in one cell of its face, in PbS, PbS at 3.0 Å", "InBr ends, before relaxing and in one cell of its face, in In, Br at 0.6 Å, Br at 3.0 Å"], "other_endings": [], "bonding": "shortest distance across 3.25 Å (In–S, the film's atom first); contacts within 1.17 times their covalent radii and 0.7 Å of both atoms' shortest: none", "structure": {"cell_A": [[4.203, 8.407, 0.0], [-8.407, 4.203, 0.0], [0.0, 0.0, 60.48]], "symbols": "Pb S Pb S Pb S Pb S Pb S Pb S Pb S Pb S Pb S Pb S Pb S Pb S Pb S Pb S Pb S Pb S Pb S Pb S Pb S Pb S Pb S Pb S Pb S Pb S Pb S Pb S Pb S Pb S Pb S Pb S Pb S Pb S Pb S Pb S Pb S Pb S Pb S Pb S Pb S Pb S In Br Br In In Br Br In In Br Br In In Br Br In In Br Br In In Br Br In In Br Br In In Br Br In In Br Br In In Br Br In In Br Br In In Br Br In In Br Br In In Br Br In In Br Br In In Br Br In", "substrate_atoms": 80, "positions_from_the_learned_potential_A": [[-2.1, 6.31, 7.66], [-4.2, 4.21, 7.7], [-4.2, 4.2, 10.48], [-2.1, 6.3, 10.44], [-2.1, 6.3, 13.59], [-4.2, 4.2, 13.59], [-4.2, 4.2, 16.56], [-2.1, 6.3, 16.56], [-2.1, 6.3, 19.53], [-4.2, 4.2, 19.53], [-4.2, 4.2, 22.51], [-2.1, 6.3, 22.51], [-2.13, 6.3, 25.59], [-4.23, 4.2, 25.63], [-4.26, 4.21, 28.47], [-2.12, 6.3, 28.38], [-2.1, 10.51, 7.66], [-4.2, 8.41, 7.7], [-4.2, 8.4, 10.48], [-2.1, 10.51, 10.44], [-2.1, 10.51, 13.59], [-4.2, 8.41, 13.59], [-4.2, 8.41, 16.56], [-2.1, 10.51, 16.56], [-2.1, 10.51, 19.53], [-4.2, 8.41, 19.53], [-4.2, 8.41, 22.51], [-2.1, 10.51, 22.51], [-2.11, 10.51, 25.6], [-4.21, 8.41, 25.67], [-4.18, 8.48, 28.47], [-2.08, 10.48, 28.4], [-6.3, 6.31, 7.66], [-8.4, 4.21, 7.7], [-4.2, 12.61, 10.48], [-6.3, 6.3, 10.44], [-6.3, 6.3, 13.59], [0.0, 0.0, 13.59], [0.0, 0.0, 16.56], [-6.3, 6.3, 16.56], [-6.3, 6.3, 19.53], [0.0, 0.0, 19.53], [0.0, 0.0, 22.51], [-6.3, 6.3, 22.51], [-6.31, 6.31, 25.59], [-0.01, 0.01, 25.64], [-0.1, 0.08, 28.43], [-6.33, 6.27, 28.38], [2.11, 6.31, 7.66], [0.01, 4.21, 7.7], [0.0, 4.2, 10.48], [2.11, 6.3, 10.44], [2.1, 6.3, 13.59], [0.0, 4.2, 13.59], [0.0, 4.2, 16.56], [2.1, 6.3, 16.56], [2.1, 6.3, 19.53], [0.0, 4.2, 19.53], [0.0, 4.2, 22.51], [2.1, 6.3, 22.51], [2.09, 6.3, 25.61], [-0.02, 4.2, 25.68], [0.0, 4.2, 28.47], [2.11, 6.28, 28.36], [-2.1, 2.1, 7.66], [0.01, 8.41, 7.7], [0.0, 8.4, 10.48], [-2.1, 2.1, 10.44], [-2.1, 2.1, 13.59], [0.0, 8.41, 13.59], [0.0, 8.41, 16.56], [-2.1, 2.1, 16.56], [-2.1, 2.1, 19.53], [0.0, 8.41, 19.53], [0.0, 8.41, 22.51], [-2.1, 2.1, 22.51], [-2.13, 2.12, 25.59], [-0.02, 8.4, 25.65], [-0.07, 8.37, 28.44], [-2.11, 2.12, 28.37], [-6.79, 5.33, 52.82], [2.67, 8.49, 52.33], [-2.59, 3.24, 49.87], [2.67, 8.48, 49.4], [-0.49, 2.19, 46.85], [0.57, 9.54, 46.34], [-0.49, 2.19, 43.91], [0.56, 9.54, 43.41], [-6.8, 5.34, 40.92], [2.67, 8.49, 40.41], [-2.59, 3.24, 37.98], [2.67, 8.49, 37.48], [-0.45, 2.18, 34.92], [0.64, 9.74, 34.49], [-0.29, 1.94, 31.92], [0.79, 9.6, 31.55], [-4.69, 9.53, 52.82], [0.57, 4.29, 52.33], [-0.49, 7.44, 49.87], [0.57, 4.28, 49.4], [1.61, 6.39, 46.85], [-1.53, 5.34, 46.34], [1.62, 6.39, 43.91], [-1.54, 5.33, 43.41], [-4.69, 9.54, 40.92], [0.57, 4.28, 40.41], [-0.49, 7.44, 37.98], [0.56, 4.28, 37.48], [1.7, 6.34, 34.96], [-1.58, 5.14, 34.5], [1.49, 6.6, 32.06], [-1.46, 5.41, 31.5], [-2.59, 3.23, 52.82], [-1.53, 10.59, 52.33], [-6.79, 5.34, 49.87], [-1.53, 10.59, 49.4], [-4.69, 4.29, 46.85], [-3.64, 11.64, 46.34], [-4.69, 4.29, 43.91], [-3.64, 11.64, 43.41], [-2.59, 3.24, 40.92], [-1.53, 10.59, 40.41], [-6.79, 5.34, 37.98], [-1.54, 10.59, 37.48], [-4.58, 4.27, 34.92], [-3.65, 11.43, 34.47], [-4.81, 4.45, 31.86], [-3.53, 11.39, 31.52], [-0.49, 7.43, 52.82], [-3.64, 6.39, 52.33], [-4.69, 9.54, 49.87], [-3.63, 6.38, 49.4], [-2.59, 8.49, 46.85], [-5.74, 7.44, 46.34], [-2.59, 8.49, 43.91], [-5.74, 7.44, 43.41], [-0.49, 7.44, 40.92], [-3.64, 6.39, 40.41], [-4.69, 9.54, 37.98], [-3.64, 6.39, 37.48], [-2.61, 8.45, 34.9], [-5.69, 7.59, 34.47], [-2.43, 8.3, 31.9], [-5.83, 7.38, 31.45]], "relaxed_positions_A": [[-2.1, 6.31, 7.66], [-4.2, 4.21, 7.7], [-4.2, 4.2, 10.48], [-2.1, 6.3, 10.44], [-2.1, 6.3, 13.59], [-4.2, 4.2, 13.59], [-4.2, 4.2, 16.56], [-2.1, 6.3, 16.56], [-2.1, 6.3, 19.53], [-4.2, 4.2, 19.53], [-4.2, 4.2, 22.51], [-2.1, 6.3, 22.51], [-2.12, 6.3, 25.58], [-4.22, 4.21, 25.61], [-4.26, 4.2, 28.45], [-2.11, 6.31, 28.39], [-2.1, 10.51, 7.66], [-4.2, 8.41, 7.7], [-4.2, 8.4, 10.48], [-2.1, 10.51, 10.44], [-2.1, 10.51, 13.59], [-4.2, 8.41, 13.59], [-4.2, 8.41, 16.56], [-2.1, 10.51, 16.56], [-2.1, 10.51, 19.53], [-4.2, 8.41, 19.53], [-4.2, 8.41, 22.51], [-2.1, 10.51, 22.51], [-2.12, 10.52, 25.58], [-4.21, 8.4, 25.65], [-4.19, 8.48, 28.46], [-2.08, 10.49, 28.4], [-6.3, 6.31, 7.66], [-8.4, 4.21, 7.7], [-4.2, 12.61, 10.48], [-6.3, 6.3, 10.44], [-6.3, 6.3, 13.59], [0.0, 0.0, 13.59], [0.0, 0.0, 16.56], [-6.3, 6.3, 16.56], [-6.3, 6.3, 19.53], [0.0, 0.0, 19.53], [0.0, 0.0, 22.51], [-6.3, 6.3, 22.51], [-6.31, 6.31, 25.58], [-0.01, 0.0, 25.61], [-0.08, 0.07, 28.42], [-6.32, 6.27, 28.4], [2.11, 6.31, 7.66], [0.01, 4.21, 7.7], [0.0, 4.2, 10.48], [2.11, 6.3, 10.44], [2.1, 6.3, 13.59], [0.0, 4.2, 13.59], [0.0, 4.2, 16.56], [2.1, 6.3, 16.56], [2.1, 6.3, 19.53], [0.0, 4.2, 19.53], [0.0, 4.2, 22.51], [2.1, 6.3, 22.51], [2.09, 6.31, 25.6], [-0.01, 4.2, 25.66], [-0.01, 4.19, 28.45], [2.11, 6.29, 28.37], [-2.1, 2.1, 7.66], [0.01, 8.41, 7.7], [0.0, 8.4, 10.48], [-2.1, 2.1, 10.44], [-2.1, 2.1, 13.59], [0.0, 8.41, 13.59], [0.0, 8.41, 16.56], [-2.1, 2.1, 16.56], [-2.1, 2.1, 19.53], [0.0, 8.41, 19.53], [0.0, 8.41, 22.51], [-2.1, 2.1, 22.51], [-2.13, 2.11, 25.58], [-0.01, 8.41, 25.63], [-0.06, 8.38, 28.43], [-2.1, 2.12, 28.38], [-6.77, 5.32, 52.75], [2.69, 8.48, 52.27], [-2.57, 3.22, 49.8], [2.69, 8.47, 49.33], [-0.47, 2.17, 46.78], [0.59, 9.53, 46.28], [-0.46, 2.17, 43.84], [0.59, 9.53, 43.34], [-6.77, 5.33, 40.86], [2.69, 8.48, 40.35], [-2.57, 3.22, 37.91], [2.69, 8.48, 37.41], [-0.44, 2.18, 34.9], [0.65, 9.74, 34.45], [-0.29, 1.94, 31.93], [0.8, 9.63, 31.53], [-4.67, 9.52, 52.75], [0.59, 4.28, 52.27], [-0.47, 7.43, 49.8], [0.59, 4.27, 49.33], [1.63, 6.38, 46.78], [-1.51, 5.32, 46.28], [1.64, 6.38, 43.84], [-1.52, 5.32, 43.34], [-4.67, 9.53, 40.86], [0.59, 4.27, 40.35], [-0.46, 7.43, 37.91], [0.59, 4.27, 37.41], [1.68, 6.34, 34.94], [-1.57, 5.16, 34.47], [1.48, 6.61, 32.06], [-1.48, 5.41, 31.47], [-2.57, 3.22, 52.75], [-1.51, 10.58, 52.27], [-6.77, 5.33, 49.8], [-1.51, 10.57, 49.33], [-4.67, 4.28, 46.78], [-3.61, 11.63, 46.28], [-4.67, 4.28, 43.84], [-3.62, 11.63, 43.34], [-2.57, 3.23, 40.86], [-1.51, 10.58, 40.35], [-6.77, 5.33, 37.91], [-1.52, 10.58, 37.41], [-4.61, 4.28, 34.9], [-3.63, 11.42, 34.43], [-4.82, 4.45, 31.86], [-3.56, 11.36, 31.51], [-0.47, 7.42, 52.75], [-3.62, 6.38, 52.27], [-4.67, 9.53, 49.8], [-3.61, 6.37, 49.33], [-2.57, 8.48, 46.78], [-5.72, 7.43, 46.28], [-2.57, 8.48, 43.84], [-5.72, 7.42, 43.34], [-0.47, 7.43, 40.86], [-3.61, 6.37, 40.35], [-4.67, 9.53, 37.91], [-3.62, 6.37, 37.41], [-2.59, 8.44, 34.88], [-5.68, 7.57, 34.44], [-2.41, 8.3, 31.91], [-5.87, 7.37, 31.42]], "largest_force_eV_per_A": 0.024}, "notes_on_the_results": {"warnings": ["Spin–orbit coupling may close or invert PbS's gap, so its edges may be out by a few tenths of an eV.", "The comparison with measurements had no search of the whole zone, and took every spin–orbit shift from r²SCAN, so it doesn't test how the edges of PbS and InBr are found here."]}, "run_times": ["structure search with the learned potential PET-MAD and D3 (144 atoms): 148 s on 16 vCPUs (AMD EPYC).", "r²SCAN+rVV10 potentials and edges of a bulk crystal in our DFT code, 2 runs (2 to 4 atoms): 5 to 7 s each on 16 vCPUs (AMD EPYC).", "HSE06 band edges of a bulk crystal in our DFT code, 2 runs (2 to 4 atoms): 8 s each on 16 vCPUs (AMD EPYC).", "r²SCAN+rVV10 relaxation of a slab in our DFT code, 3 runs (64 to 144 atoms): 26 to 375 s each on 16 vCPUs (AMD EPYC, Intel Xeon).", "r²SCAN+rVV10 single point of a slab in our DFT code, 3 runs (64 to 144 atoms): 14 to 192 s each on 16 vCPUs (AMD EPYC, Intel Xeon).", "HSE06 band edges of PbS, at listed points and over the zone, in our DFT code (2 atoms): 9 s on 16 vCPUs (AMD EPYC).", "HSE06 band edges of PbS over the zone, without and with spin–orbit coupling, each started from r²SCAN, in our DFT code (2 atoms): 54 s on 16 vCPUs (Intel Xeon).", "HSE06 band edges of InBr, at listed points and over the zone, in our DFT code (4 atoms): 11 s on 16 vCPUs (AMD EPYC)."]}